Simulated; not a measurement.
{"material": "Fm-3m Rb₂Te(111) on R-3c Ga₂O₃(0001)", "family": "junctions of semiconductors and insulators", "design": {"substrate": "Ga2O3 R-3c", "film": "Rb2Te", "fit": 1}, "method": "One abrupt interface between two stoichiometric slabs in vacuum, at 0 K, with the film strained to the substrate. Indices are on the axes of each space group's standard setting. Each crystal was relaxed beforehand in r²SCAN+rVV10 in VASP. The learned potential PET-MAD ranked its faces and endings, and with D3 chose the arrangement, and but for magnetic metals and some other magnets set the film's thinning and inner displacements and each slab's far face, which DFT holds as they are. r²SCAN+rVV10 in our DFT code (PAW, 480 eV, dipole correction) relaxed up to 6 Å on each side of the interface, and the same atoms of each slab alone, for up to three pairs of endings. The values are those of the pair with the highest work of separation less the cost of its two cuts, which is the potential's less what the bare slabs gain in DFT. Band edges are those of the unstrained bulk crystals in HSE06, plus any spin–orbit shift from r²SCAN in VASP, lined up by the atoms' potentials in each slab's middle, and followed to the interface along any field there.", "check_against_measurements": {"summary": "The valence offsets were compared with published measurements on 103 pairs, whatever face was measured, and the conduction offsets on 40, many of them derived from measured gaps. They were 0.91 and 0.93 eV off (root mean square). Half of the valence offsets were within 0.38 eV, but 19 missed by over 1 eV, and the worst by 3.9 eV. Sorted afterwards, those with a face that is said to be made neutral by a partly filled plane, or with a warning of a field, did no better than predicting no change, and those with a gap of over 6 eV were about 1.2 eV off. The work and the dipole are unchecked. About a fifth of the library was added after this comparison: most of its magnets, ordered alloys and semimetals, every crystal of over 24 atoms, and those with Pr, Nd or a noble gas.", "properties": {"valence offset": {"bar": "missed, with a mean error in a change of 0.92 eV, against a bar of 0.35 and 1.76 for predicting no change", "least_change_taken_as_resolved": "0.95 eV"}, "conduction offset": {"bar": "missed, with a mean error in a change of 0.70 eV, against a bar of 0.35 and 1.42 for predicting no change", "least_change_taken_as_resolved": "0.95 eV"}}}, "known_limit": "Our DFT code often warns that a k-mesh, which is shifted off Γ, lacks the crystal's symmetry. For 107 bulk crystals with that warning, the HSE06 gaps were within 0.1 eV of VASP's. Its effect on the slabs is untested.", "warnings": ["Nothing tests how far the two crystals would react in time, or whether this interface could be grown. Other faces, endings or oxygen contents can give very different values."], "substrate": {"formula": "Ga2O3", "space_group": "R-3c", "lattice_lengths_A": [4.985, 4.985, 13.421], "face": "(0001)", "cells_in_the_ending": 1, "outer_planes_before_relaxing": "Ga, O₃ at 0.8 Å, Ga at 1.6 Å, Ga at 2.2 Å", "on_the_relaxed_bare_face": "each element's outermost atom lies at a depth of 0.0 Å for Ga and 0.1 Å for O", "hse06_gap_eV": 4.63, "r2scan_rvv10_gap_without_spin_orbit_coupling_eV": 3.53, "spin_orbit_coupling_included": true, "bare_ionisation_energy_eV": 7.95, "bare_electron_affinity_eV": 3.32}, "film": {"formula": "Rb2Te", "space_group": "Fm-3m", "lattice_lengths_A": [8.488, 8.488, 8.488], "face": "(111)", "cells_in_the_ending": 1, "outer_planes_before_relaxing": "Rb, Te at 1.2 Å, Rb at 2.5 Å", "on_the_relaxed_bare_face": "each element's outermost atom lies at a depth of 0.0 Å for Rb and 1.4 Å for Te", "note": "The lattice lengths are the unstrained crystal's, and the bare levels the strained film's.", "hse06_gap_eV": 2.52, "r2scan_rvv10_gap_without_spin_orbit_coupling_eV": 2.21, "spin_orbit_coupling_included": true, "bare_ionisation_energy_eV": 3.14, "bare_electron_affinity_eV": 0.62}, "fit": "3 cells of Rb₂Te(111) on 4 of Ga₂O₃(0001), with [11-2] along [1-210], in 86.1 Å² and 196 atoms; the film is strained by −4.1% and −4.1% in the plane and +4.1% along its normal", "values": {"valence_offset_eV": 3.61, "conduction_offset_eV": 1.5, "work_of_separation_J_per_m2": 0.58, "shortest_distance_across_A": 2.59, "interface_dipole_eV": -1.2, "alignment": "staggered (type II), with the lower conduction edge in Ga₂O₃ and the higher valence edge in Rb₂Te"}, "standard_errors": {}, "definitions": {"valence_offset_eV": "The film's valence edge less the substrate's.", "conduction_offset_eV": "The film's conduction edge less the substrate's.", "work_of_separation_J_per_m2": "The energy to part the interface into two relaxed slabs, with the film still strained.", "shortest_distance_across_A": "The shortest distance between an atom of the substrate and one of the film.", "interface_dipole_eV": "How far joining raises the film's levels against the substrate's, from where a common vacuum level puts them."}, "search": ["the learned potential PET-MAD, with D3's dispersion, relaxed 32 placings, and has a work of separation of 0.68 J/m² for this one", "Ga₂O₃ ends, before relaxing and in one cell of its face, in Ga, O₃ at 0.8 Å, Ga at 1.6 Å, Ga at 2.2 Å", "Rb₂Te ends, before relaxing and in one cell of its face, in Rb, Te at 1.2 Å, Rb at 2.5 Å"], "other_endings": [], "bonding": "shortest distance across 2.59 Å (Te–Ga, the film's atom first); contacts within 1.17 times their covalent radii and 0.7 Å of both atoms' shortest: Te–Ga 1.2 per nm² at 2.59 Å, Rb–O 10.5 per nm² at 3.00–3.11 Å, Rb–Ga 3.5 per nm² at 3.25 Å", "structure": {"cell_A": [[9.971, 0.0, 0.0], [-4.985, 8.635, 0.0], [0.0, 0.0, 50.4]], "symbols": "Ga O O O Ga Ga O O O Ga Ga O O O Ga Ga O O O Ga Ga O O O Ga Ga O O O Ga Ga O O O Ga Ga O O O Ga Ga O O O Ga Ga O O O Ga Ga O O O Ga Ga O O O Ga Ga O O O Ga Ga O O O Ga Ga O O O Ga Ga O O O Ga Ga O O O Ga Ga O O O Ga Ga O O O Ga Ga O O O Ga Ga O O O Ga Ga O O O Ga Ga O O O Ga Ga O O O Ga Ga O O O Ga Ga O O O Ga Ga O O O Ga Ga O O O Ga Ga O O O Ga Ga O O O Ga Ga O O O Ga Ga O O O Ga Rb Te Rb Rb Te Rb Rb Te Rb Rb Te Rb Rb Te Rb Rb Te Rb Rb Te Rb Rb Te Rb Rb Te Rb Rb Te Rb Rb Te Rb Rb Te Rb", "substrate_atoms": 160, "positions_from_the_learned_potential_A": [[-0.0, 2.88, 6.93], [1.77, 2.94, 7.06], [-0.94, 4.38, 7.06], [4.15, 1.32, 7.06], [2.49, 1.44, 7.95], [2.49, 4.32, 8.3], [3.26, 2.78, 9.3], [0.95, 1.43, 9.3], [3.27, 0.11, 9.3], [-0.0, 2.88, 10.16], [2.49, 1.44, 10.72], [-0.76, 1.57, 11.55], [1.51, 2.88, 11.55], [-0.76, 4.19, 11.55], [2.49, 4.32, 12.37], [-0.0, 2.88, 12.96], [0.76, 1.31, 13.79], [0.98, 4.32, 13.79], [3.25, 3.01, 13.79], [2.49, 1.44, 14.61], [2.49, 4.32, 15.2], [1.74, 0.13, 16.02], [4.01, 1.44, 16.02], [1.74, 2.75, 16.02], [-0.0, 2.88, 16.85], [2.49, 1.44, 17.44], [0.8, 4.22, 18.31], [-1.5, 2.9, 18.27], [0.76, 1.55, 18.27], [2.54, 4.29, 19.12], [0.03, 2.88, 19.58], [1.74, 3.01, 20.56], [-0.81, 4.2, 20.72], [4.21, 1.31, 20.51], [2.52, 1.47, 21.58], [2.58, 4.29, 21.96], [3.29, 2.8, 22.81], [0.9, 1.46, 22.71], [3.3, 0.16, 22.81], [-0.06, 2.96, 22.32], [-2.49, 7.2, 6.93], [-0.73, 7.26, 7.06], [1.55, 0.06, 7.06], [1.66, 5.63, 7.06], [-0.0, 5.76, 7.95], [4.98, 0.0, 8.3], [0.77, 7.09, 9.3], [-1.54, 5.75, 9.3], [0.78, 4.42, 9.3], [-2.49, 7.2, 10.16], [-0.0, 5.76, 10.72], [-3.25, 5.89, 11.55], [-0.98, 7.2, 11.55], [-3.25, 8.51, 11.55], [-0.0, 8.64, 12.37], [-2.49, 7.2, 12.96], [-1.74, 5.63, 13.79], [-1.51, 8.64, 13.79], [0.76, 7.33, 13.79], [-0.0, 5.76, 14.61], [-0.0, 8.64, 15.2], [-0.76, 4.45, 16.02], [1.51, 5.76, 16.02], [-0.76, 7.07, 16.02], [-2.49, 7.2, 16.85], [-0.0, 5.76, 17.44], [-1.72, 8.49, 18.27], [-4.02, 7.2, 18.27], [-1.73, 5.84, 18.31], [4.98, 0.06, 19.12], [-2.51, 7.17, 19.58], [-0.94, 7.24, 20.72], [-3.42, 8.61, 20.55], [1.76, 5.83, 20.72], [0.0, 5.76, 21.7], [4.97, 0.09, 21.96], [0.72, 7.2, 22.83], [-1.61, 5.66, 22.83], [0.9, 4.41, 22.83], [-2.4, 7.21, 22.31], [4.99, 2.88, 6.93], [6.75, 2.94, 7.06], [4.05, 4.38, 7.06], [9.14, 1.32, 7.06], [7.48, 1.44, 7.95], [7.48, 4.32, 8.3], [8.24, 2.78, 9.3], [5.94, 1.43, 9.3], [8.25, 0.11, 9.3], [4.98, 2.88, 10.16], [7.48, 1.44, 10.72], [4.23, 1.57, 11.55], [6.5, 2.88, 11.55], [4.23, 4.19, 11.55], [7.48, 4.32, 12.37], [4.99, 2.88, 12.96], [5.74, 1.31, 13.79], [5.97, 4.32, 13.79], [8.23, 3.01, 13.79], [7.48, 1.44, 14.61], [7.48, 4.32, 15.2], [6.72, 0.13, 16.02], [8.99, 1.44, 16.02], [6.72, 2.75, 16.02], [4.99, 2.88, 16.85], [7.48, 1.44, 17.44], [5.73, 4.19, 18.28], [3.48, 2.86, 18.28], [5.76, 1.58, 18.28], [7.43, 4.29, 19.12], [4.99, 2.88, 19.71], [6.74, 2.99, 20.51], [4.01, 4.34, 20.51], [-0.76, 1.37, 20.55], [7.44, 1.45, 21.58], [7.41, 4.26, 21.96], [8.19, 2.78, 22.81], [5.91, 1.45, 22.81], [8.26, 0.05, 22.71], [4.99, 2.88, 23.54], [2.49, 7.2, 6.93], [4.26, 7.26, 7.06], [6.54, 0.06, 7.06], [6.65, 5.63, 7.06], [4.98, 5.76, 7.95], [9.97, 0.0, 8.3], [5.75, 7.09, 9.3], [3.44, 5.75, 9.3], [5.76, 4.42, 9.3], [2.49, 7.2, 10.16], [4.99, 5.76, 10.72], [1.74, 5.89, 11.55], [4.01, 7.2, 11.55], [1.74, 8.51, 11.55], [4.99, 8.64, 12.37], [2.49, 7.2, 12.96], [3.25, 5.63, 13.79], [3.47, 8.64, 13.79], [5.74, 7.33, 13.79], [4.99, 5.76, 14.61], [4.99, 8.64, 15.2], [4.23, 4.45, 16.02], [6.5, 5.76, 16.02], [4.23, 7.07, 16.02], [2.49, 7.2, 16.85], [4.99, 5.76, 17.44], [3.26, 8.51, 18.27], [0.94, 7.21, 18.31], [3.22, 5.88, 18.27], [0.0, 0.0, 19.16], [2.48, 7.22, 19.58], [4.18, 7.29, 20.55], [1.52, 8.63, 20.56], [-3.25, 5.63, 20.56], [5.0, 5.72, 21.58], [0.0, 0.0, 21.94], [5.8, 7.13, 22.71], [3.47, 5.71, 22.81], [5.77, 4.39, 22.81], [2.46, 7.11, 22.31], [3.33, 0.0, 43.47], [4.99, 2.88, 42.13], [1.67, 2.88, 40.74], [4.99, 2.87, 38.39], [1.67, 2.87, 37.04], [-1.66, 8.63, 35.69], [1.66, 2.87, 33.29], [-1.66, 8.63, 31.94], [4.99, 2.87, 30.59], [3.37, 0.04, 28.01], [4.99, 2.88, 26.15], [1.49, 2.79, 25.22], [-1.66, 2.88, 43.47], [0.01, 5.76, 42.13], [-3.31, 5.76, 40.74], [0.0, 5.75, 38.39], [-3.32, 5.75, 37.04], [8.31, 2.87, 35.69], [6.65, 5.75, 33.29], [-1.66, 2.87, 31.94], [0.0, 5.75, 30.59], [8.27, 2.89, 28.01], [-0.01, 5.76, 27.11], [-3.3, 5.95, 25.22], [3.33, 5.76, 43.47], [0.01, 0.0, 42.13], [1.67, 8.63, 40.74], [4.99, 8.63, 38.39], [1.67, 8.63, 37.04], [3.33, 5.75, 35.69], [1.66, 8.63, 33.29], [3.33, 5.75, 31.94], [4.99, 8.63, 30.59], [3.34, 5.71, 28.02], [-4.98, 8.63, 27.13], [1.84, 8.52, 25.22]], "relaxed_positions_A": [[-0.0, 2.88, 6.93], [1.77, 2.94, 7.06], [-0.94, 4.38, 7.06], [4.15, 1.32, 7.06], [2.49, 1.44, 7.95], [2.49, 4.32, 8.3], [3.26, 2.78, 9.3], [0.95, 1.43, 9.3], [3.27, 0.11, 9.3], [-0.0, 2.88, 10.16], [2.49, 1.44, 10.72], [-0.76, 1.57, 11.55], [1.51, 2.88, 11.55], [-0.76, 4.19, 11.55], [2.49, 4.32, 12.37], [0.0, 2.88, 12.96], [0.76, 1.31, 13.79], [0.98, 4.32, 13.79], [3.25, 3.01, 13.79], [2.49, 1.44, 14.61], [2.49, 4.32, 15.2], [1.74, 0.13, 16.02], [4.01, 1.44, 16.02], [1.74, 2.75, 16.02], [0.0, 2.88, 16.85], [2.49, 1.44, 17.44], [0.78, 4.2, 18.27], [-1.5, 2.89, 18.24], [0.75, 1.55, 18.26], [2.52, 4.32, 19.11], [0.02, 2.88, 19.59], [1.72, 2.98, 20.52], [-0.9, 4.26, 20.57], [4.21, 1.31, 20.47], [2.53, 1.47, 21.55], [2.56, 4.28, 21.9], [3.29, 2.8, 22.75], [0.93, 1.43, 22.72], [3.32, 0.15, 22.76], [-0.04, 2.91, 22.46], [-2.49, 7.2, 6.93], [-0.73, 7.26, 7.06], [1.55, 0.06, 7.06], [1.66, 5.63, 7.06], [-0.0, 5.76, 7.95], [4.98, 0.0, 8.3], [0.77, 7.09, 9.3], [-1.54, 5.75, 9.3], [0.78, 4.42, 9.3], [-2.49, 7.2, 10.16], [-0.0, 5.76, 10.72], [-3.25, 5.89, 11.55], [-0.98, 7.2, 11.55], [-3.25, 8.51, 11.55], [0.0, 8.64, 12.37], [-2.49, 7.2, 12.96], [-1.74, 5.63, 13.79], [-1.51, 8.64, 13.79], [0.76, 7.33, 13.79], [0.0, 5.76, 14.61], [0.0, 8.64, 15.2], [-0.76, 4.45, 16.02], [1.51, 5.76, 16.02], [-0.76, 7.07, 16.02], [-2.49, 7.2, 16.85], [0.0, 5.76, 17.44], [-1.73, 8.49, 18.24], [-4.02, 7.21, 18.26], [-1.74, 5.86, 18.27], [4.97, 0.02, 19.11], [-2.5, 7.18, 19.59], [-0.84, 7.28, 20.57], [-3.42, 8.61, 20.54], [1.74, 5.73, 20.57], [-0.0, 5.76, 21.56], [4.99, 0.08, 21.9], [0.72, 7.17, 22.74], [-1.58, 5.67, 22.74], [0.87, 4.43, 22.74], [-2.44, 7.21, 22.45], [4.99, 2.88, 6.93], [6.75, 2.94, 7.06], [4.05, 4.38, 7.06], [9.14, 1.32, 7.06], [7.48, 1.44, 7.95], [7.48, 4.32, 8.3], [8.24, 2.78, 9.3], [5.94, 1.43, 9.3], [8.25, 0.11, 9.3], [4.98, 2.88, 10.16], [7.48, 1.44, 10.72], [4.23, 1.57, 11.55], [6.5, 2.88, 11.55], [4.23, 4.19, 11.55], [7.48, 4.32, 12.37], [4.99, 2.88, 12.96], [5.74, 1.31, 13.79], [5.97, 4.32, 13.79], [8.23, 3.01, 13.79], [7.48, 1.44, 14.61], [7.48, 4.32, 15.2], [6.72, 0.13, 16.02], [8.99, 1.44, 16.02], [6.72, 2.75, 16.02], [4.99, 2.88, 16.85], [7.48, 1.44, 17.44], [5.74, 4.19, 18.25], [3.47, 2.88, 18.25], [5.74, 1.56, 18.25], [7.47, 4.29, 19.11], [4.99, 2.88, 19.69], [6.73, 2.99, 20.47], [4.01, 4.34, 20.47], [-0.76, 1.36, 20.54], [7.43, 1.46, 21.55], [7.41, 4.28, 21.9], [8.19, 2.8, 22.76], [5.9, 1.45, 22.75], [8.27, 0.09, 22.72], [4.99, 2.88, 23.53], [2.49, 7.2, 6.93], [4.26, 7.26, 7.06], [6.54, 0.06, 7.06], [6.65, 5.63, 7.06], [4.98, 5.76, 7.95], [9.97, 0.0, 8.3], [5.75, 7.09, 9.3], [3.44, 5.75, 9.3], [5.76, 4.42, 9.3], [2.49, 7.2, 10.16], [4.99, 5.76, 10.72], [1.74, 5.89, 11.55], [4.01, 7.2, 11.55], [1.74, 8.51, 11.55], [4.99, 8.64, 12.37], [2.49, 7.2, 12.96], [3.25, 5.63, 13.79], [3.47, 8.64, 13.79], [5.74, 7.33, 13.79], [4.99, 5.76, 14.61], [4.99, 8.64, 15.2], [4.23, 4.45, 16.02], [6.5, 5.76, 16.02], [4.23, 7.07, 16.02], [2.49, 7.2, 16.85], [4.99, 5.76, 17.44], [3.27, 8.51, 18.26], [0.96, 7.21, 18.27], [3.23, 5.89, 18.24], [-0.0, -0.0, 19.15], [2.49, 7.21, 19.59], [4.18, 7.29, 20.54], [1.54, 8.64, 20.52], [-3.26, 5.65, 20.52], [4.99, 5.71, 21.55], [0.0, 0.0, 21.92], [5.76, 7.12, 22.72], [3.45, 5.69, 22.76], [5.77, 4.38, 22.75], [2.48, 7.14, 22.46], [3.33, 0.01, 43.43], [4.99, 2.89, 42.09], [1.67, 2.88, 40.7], [4.99, 2.88, 38.34], [1.66, 2.88, 36.99], [-1.66, 8.63, 35.64], [1.66, 2.88, 33.24], [-1.66, 8.64, 31.89], [4.99, 2.88, 30.54], [3.35, 0.02, 28.08], [4.99, 2.88, 26.12], [1.53, 2.83, 25.3], [-1.66, 2.89, 43.43], [0.01, 5.77, 42.09], [-3.32, 5.76, 40.7], [-0.0, 5.76, 38.34], [-3.32, 5.76, 36.99], [8.31, 2.88, 35.64], [6.65, 5.76, 33.24], [-1.66, 2.88, 31.89], [0.0, 5.76, 30.54], [8.28, 2.89, 28.08], [0.0, 5.76, 26.96], [-3.29, 5.9, 25.3], [3.33, 5.77, 43.43], [0.01, 0.01, 42.09], [1.67, 8.64, 40.7], [4.99, 8.64, 38.34], [1.66, 8.64, 36.99], [3.33, 5.76, 35.64], [1.66, 8.64, 33.24], [3.33, 5.76, 31.89], [4.99, 8.63, 30.54], [3.33, 5.72, 28.08], [-4.98, 8.63, 26.98], [1.77, 8.54, 25.3]], "largest_force_eV_per_A": 0.011}, "run_times": ["structure search with the learned potential PET-MAD and D3 (196 atoms): 593 s on 16 vCPUs (AMD EPYC).", "r²SCAN+rVV10 potentials and edges of a bulk crystal in our DFT code, 2 runs (3 to 10 atoms): 4 to 5 s each on 16 vCPUs (AMD EPYC).", "HSE06 band edges of a bulk crystal in our DFT code, 2 runs (3 to 10 atoms): 5 to 7 s each on 16 vCPUs (AMD EPYC).", "r²SCAN+rVV10 relaxation of a slab in our DFT code, 3 runs (36 to 196 atoms): 34 to 531 s each on 16 vCPUs (AMD EPYC).", "r²SCAN+rVV10 single point of a slab in our DFT code (196 atoms): 236 s on 60 vCPUs (AMD EPYC).", "r²SCAN+rVV10 single point of a slab in our DFT code, 2 runs (36 to 160 atoms): 45 to 225 s each on 16 vCPUs (AMD EPYC)."]}